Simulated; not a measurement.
{"material": "R-3m CaCN₂(01-12) on C2/c Lu₂SiO₅(20-1)", "family": "junctions of semiconductors and insulators", "design": {"substrate": "Lu2SiO5", "film": "CaCN2", "fit": 1}, "method": "One abrupt interface between two stoichiometric slabs in vacuum, at 0 K, with the film strained to the substrate. Indices are on the axes of each space group's standard setting. Each crystal was relaxed beforehand in r²SCAN+rVV10 in VASP. The learned potential PET-MAD ranked its faces and endings, and with D3 chose the arrangement, and but for magnetic metals and some other magnets set the film's thinning and inner displacements and each slab's far face, which DFT holds as they are. r²SCAN+rVV10 in our DFT code (PAW, 480 eV, dipole correction) relaxed up to 6 Å on each side of the interface, and the same atoms of each slab alone, for up to three pairs of endings. The values are those of the pair with the highest work of separation less the cost of its two cuts, which is the potential's less what the bare slabs gain in DFT. Band edges are those of the unstrained bulk crystals in HSE06, plus any spin–orbit shift from r²SCAN in VASP, lined up by the atoms' potentials in each slab's middle, and followed to the interface along any field there.", "check_against_measurements": {"summary": "The valence offsets were compared with published measurements on 103 pairs, whatever face was measured, and the conduction offsets on 40, many of them derived from measured gaps. They were 0.91 and 0.93 eV off (root mean square). Half of the valence offsets were within 0.38 eV, but 19 missed by over 1 eV, and the worst by 3.9 eV. Sorted afterwards, those with a face that is said to be made neutral by a partly filled plane, or with a warning of a field, did no better than predicting no change, and those with a gap of over 6 eV were about 1.2 eV off. The work and the dipole are unchecked. About a fifth of the library was added after this comparison: most of its magnets, ordered alloys and semimetals, every crystal of over 24 atoms, and those with Pr, Nd or a noble gas.", "properties": {"valence offset": {"bar": "missed, with a mean error in a change of 0.92 eV, against a bar of 0.35 and 1.76 for predicting no change", "least_change_taken_as_resolved": "0.95 eV"}, "conduction offset": {"bar": "missed, with a mean error in a change of 0.70 eV, against a bar of 0.35 and 1.42 for predicting no change", "least_change_taken_as_resolved": "0.95 eV"}}}, "known_limit": "Where our DFT code holds a lanthanide's 4f shell in the core, it uses pslibrary's PAW files with an added f projector. That projector was set by agreement with VASP, so a repeat in VASP isn't wholly independent. Our DFT code often warns that a k-mesh, which is shifted off Γ, lacks the crystal's symmetry. For 107 bulk crystals with that warning, the HSE06 gaps were within 0.1 eV of VASP's. Its effect on the slabs is untested.", "warnings": ["The 4f electrons of Lu are held in the core, as for a trivalent atom, by pslibrary's PAW files with an added f projector that was set by agreement with VASP.", "Only those faces of Lu₂SiO₅ that have small cells were tried, so it may have one of lower energy.", "Nothing tests how far the two crystals would react in time, or whether this interface could be grown. Other faces, endings or oxygen contents can give very different values."], "caution": "Some of these results are doubtful; see the notes after them.", "substrate": {"formula": "Lu2SiO5", "space_group": "C2/c", "lattice_lengths_A": [14.141, 6.564, 10.09], "face": "(20-1)", "cells_in_the_ending": 1, "outer_planes_before_relaxing": "O, LuO at 1.1 Å, LuSiO at 1.4 Å, O₂ at 1.6 Å", "on_the_relaxed_bare_face": "each element's outermost atom lies at a depth of 0.0 Å for O, 1.0 Å for Lu and 1.1 Å for Si", "hse06_gap_eV": 6.52, "r2scan_rvv10_gap_without_spin_orbit_coupling_eV": 5.37, "spin_orbit_coupling_included": true, "bare_ionisation_energy_eV": 7.61, "bare_electron_affinity_eV": 1.09}, "film": {"formula": "CaCN2", "space_group": "R-3m", "lattice_lengths_A": [3.667, 3.667, 14.834], "face": "(01-12)", "cells_in_the_ending": 1, "outer_planes_before_relaxing": "N, CaC at 0.5 Å, N at 1.0 Å, N at 2.9 Å", "on_the_relaxed_bare_face": "each element's outermost atom lies at a depth of 0.0 Å for N, 0.5 Å for C and 0.5 Å for Ca", "note": "The lattice lengths are the unstrained crystal's, and the bare levels the strained film's.", "hse06_gap_eV": 4.85, "r2scan_rvv10_gap_without_spin_orbit_coupling_eV": 3.92, "spin_orbit_coupling_included": false, "bare_ionisation_energy_eV": 5.56, "bare_electron_affinity_eV": 0.7}, "fit": "6 cells of CaCN₂(01-12) on 2 of Lu₂SiO₅(20-1), with [20-2-1] along [010], in 114.4 Å² and 360 atoms; the film is strained by +1.4% and −4.6% in the plane and +3.0% along its normal", "values": {"valence_offset_eV": 1.44, "conduction_offset_eV": -0.22, "work_of_separation_J_per_m2": 1.33, "shortest_distance_across_A": 2.19, "interface_dipole_eV": -0.61, "alignment": "straddling (type I), with the lower conduction edge in CaCN₂ and the higher valence edge in CaCN₂"}, "standard_errors": {}, "definitions": {"valence_offset_eV": "The film's valence edge less the substrate's.", "conduction_offset_eV": "The film's conduction edge less the substrate's.", "work_of_separation_J_per_m2": "The energy to part the interface into two relaxed slabs, with the film still strained.", "shortest_distance_across_A": "The shortest distance between an atom of the substrate and one of the film.", "interface_dipole_eV": "How far joining raises the film's levels against the substrate's, from where a common vacuum level puts them."}, "search": ["the learned potential PET-MAD, with D3's dispersion, relaxed 32 placings, and has a work of separation of 1.30 J/m² for this one", "Lu₂SiO₅ ends, before relaxing and in one cell of its face, in O, LuO at 1.1 Å, LuSiO at 1.4 Å, O₂ at 1.6 Å", "CaCN₂ ends, before relaxing and in one cell of its face, in N, CaC at 0.5 Å, N at 1.0 Å, N at 2.9 Å"], "other_endings": [], "bonding": "shortest distance across 2.19 Å (Ca–O, the film's atom first); contacts within 1.17 times their covalent radii and 0.7 Å of both atoms' shortest: Ca–O 7.0 per nm² at 2.19–2.79 Å, N–Lu 7.0 per nm² at 2.26–2.57 Å, C–Lu 1.7 per nm² at 2.70–3.02 Å", "structure": {"cell_A": [[6.564, 0.0, 0.0], [0.0, 17.434, 0.0], [0.0, 0.0, 53.76]], "symbols": "O O Lu O Si Lu O O O O Lu Si O Lu O O O O Lu O Si Lu O O O O Lu Si O Lu O O O O Lu O Si Lu O O O O Lu Si O Lu O O O O Lu O Si Lu O O O O Lu Si O Lu O O O O Lu O Si Lu O O O O Lu Si O Lu O O O O Lu O Si Lu O O O O Lu Si O Lu O O O O Lu O Si Lu O O O O Lu Si O Lu O O O O Lu O Si Lu O O O O Lu Si O Lu O O O O Lu O Si Lu O O O O Lu Si O Lu O O O O Lu O Si Lu O O O O Lu Si O Lu O O O O Lu O Si Lu O O O O Lu Si O Lu O O O O Lu O Si Lu O O O O Lu Si O Lu O O N Ca C N N Ca C N N Ca C N N Ca C N N Ca C N N Ca C N N Ca C N N Ca C N N Ca C N N Ca C N N Ca C N N Ca C N N Ca C N N Ca C N N Ca C N N Ca C N N Ca C N N Ca C N N Ca C N N Ca C N N Ca C N N Ca C N N Ca C N N Ca C N N Ca C N N Ca C N N Ca C N N Ca C N N Ca C N N Ca C N N Ca C N N Ca C N N Ca C N N Ca C N N Ca C N N Ca C N N Ca C N N Ca C N N Ca C N N Ca C N N Ca C N N Ca C N", "substrate_atoms": 192, "positions_from_the_learned_potential_A": [[3.0, 0.6, 6.64], [0.32, 5.48, 7.2], [4.84, 4.91, 7.6], [4.79, 7.11, 7.62], [2.69, 1.71, 7.74], [0.31, 7.59, 7.82], [3.69, 3.02, 7.56], [2.41, 8.33, 8.09], [3.31, 0.99, 9.13], [3.08, 5.72, 8.65], [5.48, 1.73, 8.65], [3.55, 7.3, 8.64], [1.18, 2.22, 8.16], [1.33, 4.48, 8.76], [5.77, 3.9, 9.17], [0.72, 6.45, 9.77], [4.11, 7.8, 10.08], [5.95, 1.6, 10.66], [1.68, 1.03, 10.85], [1.41, 3.58, 10.99], [0.56, 6.83, 11.33], [5.78, 3.77, 11.32], [6.5, 8.3, 11.58], [3.78, 4.67, 11.45], [6.13, 5.78, 12.07], [3.25, 2.14, 11.99], [4.1, 6.75, 12.05], [2.67, 3.66, 12.05], [1.92, 6.9, 12.25], [4.96, 0.75, 12.4], [0.64, 0.2, 12.61], [5.58, 2.74, 13.22], [2.3, 4.1, 13.56], [3.93, 6.64, 14.17], [1.68, 6.09, 14.38], [1.92, 8.66, 14.53], [5.96, 3.18, 14.72], [0.82, 0.08, 14.73], [6.53, 4.7, 14.85], [2.81, 1.01, 14.87], [0.47, 2.16, 15.38], [0.04, 7.19, 15.39], [2.46, 3.09, 15.52], [0.61, 8.71, 15.52], [4.65, 3.23, 15.71], [4.88, 5.8, 15.86], [2.64, 5.25, 16.08], [4.26, 7.79, 16.68], [4.26, 0.43, 17.03], [2.64, 2.98, 17.63], [4.88, 2.42, 17.85], [4.65, 4.99, 18.0], [3.89, 8.23, 18.19], [2.46, 5.13, 18.2], [0.04, 1.03, 18.32], [0.47, 6.07, 18.33], [2.81, 7.21, 18.84], [6.53, 3.53, 18.86], [0.82, 8.14, 18.98], [5.96, 5.04, 18.99], [5.2, 8.29, 19.18], [1.68, 2.14, 19.33], [3.93, 1.58, 19.54], [2.3, 4.13, 20.15], [5.58, 5.48, 20.49], [0.64, 8.03, 21.1], [4.96, 7.47, 21.32], [1.92, 1.32, 21.46], [2.68, 4.56, 21.66], [4.11, 1.46, 21.7], [3.25, 6.07, 21.78], [6.12, 2.39, 21.78], [3.75, 3.55, 22.32], [3.27, 8.62, 22.24], [5.76, 4.46, 22.46], [0.62, 1.38, 22.47], [1.37, 4.6, 22.64], [1.61, 7.18, 22.8], [5.9, 6.63, 23.04], [4.37, 0.48, 23.68], [0.99, 1.84, 23.96], [5.92, 4.34, 24.6], [1.64, 3.83, 24.85], [1.34, 6.26, 24.87], [3.96, 0.95, 25.18], [5.67, 6.47, 25.15], [3.35, 2.46, 25.21], [3.68, 7.52, 25.04], [6.17, 8.52, 25.78], [3.4, 5.08, 25.83], [0.84, 0.83, 25.94], [2.64, 6.53, 25.82], [5.25, 1.13, 26.18], [5.02, 3.46, 26.31], [0.68, 2.98, 26.57], [2.22, 7.05, 27.25], [6.28, 9.32, 6.64], [3.61, 14.19, 7.2], [1.56, 13.63, 7.6], [1.51, 15.83, 7.62], [5.98, 10.43, 7.74], [3.59, 16.31, 7.82], [0.41, 11.74, 7.56], [5.7, 17.05, 8.09], [0.03, 9.71, 9.13], [6.36, 14.44, 8.65], [2.2, 10.45, 8.65], [0.26, 16.02, 8.64], [4.46, 10.93, 8.16], [4.61, 13.19, 8.76], [2.48, 12.62, 9.17], [4.0, 15.17, 9.77], [0.83, 16.51, 10.08], [2.67, 10.32, 10.66], [4.96, 9.74, 10.85], [4.69, 12.3, 10.99], [3.84, 15.55, 11.33], [2.49, 12.49, 11.32], [3.22, 17.02, 11.58], [0.5, 13.38, 11.45], [2.85, 14.5, 12.07], [6.53, 10.86, 11.99], [0.82, 15.47, 12.05], [5.96, 12.37, 12.05], [5.2, 15.62, 12.25], [1.68, 9.47, 12.4], [3.93, 8.91, 12.61], [2.3, 11.46, 13.22], [5.58, 12.81, 13.56], [0.64, 15.36, 14.17], [4.96, 14.8, 14.38], [5.2, 17.37, 14.53], [2.67, 11.9, 14.72], [4.1, 8.8, 14.73], [3.24, 13.42, 14.85], [6.09, 9.73, 14.87], [3.75, 10.88, 15.38], [3.32, 15.91, 15.39], [5.75, 11.81, 15.52], [3.89, 17.42, 15.52], [1.36, 11.95, 15.71], [1.6, 14.52, 15.86], [5.92, 13.97, 16.08], [0.98, 16.51, 16.68], [0.98, 9.15, 17.03], [5.92, 11.69, 17.63], [1.6, 11.14, 17.85], [1.36, 13.71, 18.0], [0.61, 16.95, 18.19], [5.75, 13.85, 18.2], [3.32, 9.75, 18.32], [3.75, 14.78, 18.33], [6.09, 15.93, 18.84], [3.24, 12.24, 18.86], [4.1, 16.86, 18.98], [2.67, 13.76, 18.99], [1.92, 17.0, 19.18], [4.96, 10.85, 19.33], [0.64, 10.3, 19.54], [5.58, 12.84, 20.15], [2.3, 14.2, 20.49], [3.93, 16.74, 21.1], [1.68, 16.19, 21.32], [5.2, 10.04, 21.46], [5.93, 13.27, 21.68], [0.84, 10.19, 21.67], [6.52, 14.77, 21.8], [2.83, 11.16, 21.76], [0.45, 12.26, 22.33], [0.06, 17.29, 22.34], [2.44, 13.22, 22.49], [3.88, 10.12, 22.43], [4.63, 13.32, 22.67], [4.89, 15.9, 22.83], [2.63, 15.39, 23.1], [0.96, 9.17, 23.6], [4.19, 10.54, 23.95], [2.56, 13.1, 24.65], [4.78, 12.52, 24.93], [4.7, 14.99, 24.91], [0.61, 9.61, 25.11], [2.52, 15.24, 25.28], [6.48, 11.08, 25.22], [0.5, 16.07, 25.41], [2.86, 17.34, 25.74], [6.33, 13.58, 26.23], [4.09, 9.53, 25.89], [5.89, 15.16, 26.05], [1.93, 9.77, 26.04], [1.59, 12.12, 26.3], [3.79, 11.58, 26.63], [5.28, 15.77, 27.39], [6.24, 10.39, 47.12], [6.2, 12.71, 46.59], [0.67, 9.85, 46.67], [3.86, 12.21, 46.19], [6.43, 12.54, 44.21], [4.11, 12.02, 43.71], [0.83, 12.02, 43.66], [6.18, 8.6, 43.12], [4.46, 11.73, 41.3], [2.14, 11.27, 40.7], [5.42, 11.27, 40.7], [6.39, 10.81, 40.11], [2.35, 10.95, 38.29], [0.03, 10.49, 37.69], [5.5, 13.4, 37.7], [4.28, 10.03, 37.1], [0.23, 10.17, 35.29], [0.11, 12.62, 34.68], [1.2, 9.71, 34.69], [4.35, 12.16, 34.09], [0.59, 12.4, 32.28], [4.82, 11.9, 31.78], [1.56, 11.9, 31.7], [0.12, 8.43, 30.88], [5.36, 11.8, 29.4], [3.2, 11.05, 28.88], [6.4, 11.44, 28.88], [0.87, 11.06, 28.33], [4.05, 7.48, 47.12], [4.01, 9.81, 46.59], [5.04, 6.94, 46.67], [1.67, 9.3, 46.19], [4.24, 9.63, 44.21], [1.92, 9.12, 43.71], [5.21, 9.12, 43.66], [3.99, 5.69, 43.12], [2.27, 8.82, 41.3], [6.52, 8.37, 40.7], [3.23, 8.36, 40.7], [4.2, 7.9, 40.11], [0.16, 8.05, 38.29], [4.41, 7.59, 37.69], [3.31, 10.49, 37.7], [2.09, 7.13, 37.1], [4.61, 7.27, 35.29], [4.48, 9.72, 34.68], [5.58, 6.81, 34.69], [2.16, 9.26, 34.09], [4.86, 9.46, 32.19], [2.42, 8.98, 31.76], [5.77, 8.94, 31.53], [4.4, 5.53, 31.0], [2.88, 8.43, 29.52], [0.66, 8.48, 28.25], [3.85, 8.64, 28.81], [4.76, 8.95, 28.06], [6.24, 1.67, 47.12], [6.2, 3.99, 46.59], [0.67, 1.13, 46.67], [3.86, 3.49, 46.19], [6.43, 3.82, 44.21], [4.11, 3.31, 43.71], [0.83, 3.31, 43.66], [6.18, 17.32, 43.12], [4.46, 3.01, 41.3], [2.14, 2.55, 40.7], [5.42, 2.55, 40.7], [6.39, 2.09, 40.11], [2.35, 2.23, 38.29], [0.03, 1.78, 37.69], [5.5, 4.68, 37.7], [4.28, 1.32, 37.1], [0.23, 1.46, 35.29], [0.11, 3.9, 34.68], [1.2, 1.0, 34.69], [4.35, 3.44, 34.09], [0.37, 3.71, 32.27], [4.61, 3.15, 31.72], [1.32, 3.17, 31.71], [0.07, 17.15, 31.13], [3.63, 3.44, 28.3], [1.32, 2.87, 28.79], [4.56, 2.92, 28.91], [5.53, 2.42, 29.45], [1.87, 4.58, 47.12], [1.82, 6.9, 46.59], [2.86, 4.04, 46.67], [6.05, 6.4, 46.19], [2.06, 6.73, 44.21], [6.3, 6.21, 43.71], [3.02, 6.21, 43.66], [1.8, 2.79, 43.12], [0.08, 5.92, 41.3], [4.33, 5.46, 40.7], [1.05, 5.46, 40.7], [2.01, 5.0, 40.11], [4.53, 5.14, 38.29], [2.22, 4.68, 37.69], [1.12, 7.59, 37.7], [6.46, 4.22, 37.1], [2.42, 4.36, 35.29], [2.3, 6.81, 34.68], [3.39, 3.9, 34.69], [6.54, 6.35, 34.09], [2.55, 6.56, 32.25], [0.21, 6.06, 31.6], [3.49, 6.04, 31.65], [2.25, 2.63, 31.12], [5.71, 5.63, 27.47], [3.38, 5.83, 28.76], [0.03, 5.49, 28.33], [0.87, 5.34, 29.2], [4.05, 16.2, 47.12], [4.01, 1.09, 46.59], [5.04, 15.66, 46.67], [1.67, 0.58, 46.19], [4.24, 0.92, 44.21], [1.92, 0.4, 43.71], [5.21, 0.4, 43.66], [3.99, 14.41, 43.12], [2.27, 0.11, 41.3], [6.52, 17.08, 40.7], [3.23, 17.08, 40.7], [4.2, 16.62, 40.11], [0.16, 16.76, 38.29], [4.41, 16.31, 37.69], [3.31, 1.77, 37.7], [2.09, 15.84, 37.1], [4.61, 15.98, 35.29], [4.48, 1.0, 34.68], [5.58, 15.52, 34.69], [2.16, 0.54, 34.09], [4.76, 0.79, 32.3], [2.44, 0.25, 31.68], [5.71, 0.25, 31.74], [4.56, 14.28, 31.08], [1.25, 0.52, 28.14], [5.57, 0.01, 28.87], [2.26, 0.1, 28.74], [3.23, 17.2, 29.37], [1.87, 13.29, 47.12], [1.82, 15.62, 46.59], [2.86, 12.75, 46.67], [6.05, 15.11, 46.19], [2.06, 15.45, 44.21], [6.3, 14.93, 43.71], [3.02, 14.93, 43.66], [1.8, 11.5, 43.12], [0.08, 14.63, 41.3], [4.33, 14.18, 40.7], [1.05, 14.17, 40.7], [2.01, 13.72, 40.11], [4.53, 13.86, 38.29], [2.22, 13.4, 37.69], [1.12, 16.3, 37.7], [6.46, 12.94, 37.1], [2.42, 13.08, 35.29], [2.3, 15.53, 34.68], [3.39, 12.62, 34.69], [6.54, 15.07, 34.09], [2.67, 15.31, 32.25], [0.36, 14.79, 31.65], [3.62, 14.8, 31.67], [2.52, 11.4, 31.14], [0.71, 14.48, 29.27], [4.84, 14.06, 28.71], [1.56, 14.29, 28.43], [2.42, 14.05, 27.55]], "relaxed_positions_A": [[3.0, 0.6, 6.64], [0.32, 5.48, 7.2], [4.84, 4.91, 7.6], [4.79, 7.11, 7.62], [2.69, 1.71, 7.74], [0.31, 7.59, 7.82], [3.69, 3.02, 7.56], [2.41, 8.33, 8.09], [3.31, 0.99, 9.13], [3.08, 5.72, 8.65], [5.48, 1.73, 8.65], [3.55, 7.3, 8.64], [1.18, 2.22, 8.16], [1.33, 4.48, 8.76], [5.77, 3.9, 9.17], [0.72, 6.45, 9.77], [4.11, 7.8, 10.08], [5.95, 1.6, 10.66], [1.68, 1.03, 10.85], [1.41, 3.58, 10.99], [0.56, 6.83, 11.33], [5.78, 3.77, 11.32], [6.5, 8.3, 11.58], [3.78, 4.67, 11.45], [6.13, 5.78, 12.07], [3.25, 2.14, 11.99], [4.1, 6.75, 12.05], [2.67, 3.66, 12.05], [1.92, 6.9, 12.25], [4.96, 0.75, 12.4], [0.64, 0.2, 12.61], [5.58, 2.74, 13.22], [2.3, 4.1, 13.56], [3.93, 6.64, 14.17], [1.68, 6.09, 14.38], [1.92, 8.66, 14.53], [5.96, 3.18, 14.72], [0.82, 0.08, 14.73], [6.53, 4.7, 14.85], [2.81, 1.01, 14.87], [0.47, 2.16, 15.38], [0.04, 7.19, 15.39], [2.46, 3.09, 15.52], [0.61, 8.71, 15.52], [4.65, 3.23, 15.71], [4.88, 5.8, 15.86], [2.64, 5.25, 16.08], [4.26, 7.79, 16.68], [4.26, 0.43, 17.03], [2.64, 2.98, 17.63], [4.88, 2.42, 17.85], [4.65, 4.99, 18.0], [3.89, 8.23, 18.19], [2.46, 5.13, 18.2], [0.04, 1.03, 18.32], [0.47, 6.07, 18.33], [2.81, 7.21, 18.84], [6.53, 3.53, 18.86], [0.82, 8.14, 18.98], [5.96, 5.04, 18.99], [5.2, 8.29, 19.18], [1.68, 2.14, 19.33], [3.93, 1.58, 19.54], [2.3, 4.13, 20.15], [5.58, 5.48, 20.49], [0.64, 8.03, 21.1], [4.96, 7.47, 21.32], [1.92, 1.32, 21.46], [2.68, 4.56, 21.65], [4.1, 1.47, 21.67], [3.24, 6.08, 21.78], [6.1, 2.38, 21.79], [3.78, 3.55, 22.29], [3.29, 8.6, 22.25], [5.77, 4.46, 22.43], [0.61, 1.37, 22.46], [1.38, 4.58, 22.64], [1.61, 7.19, 22.76], [5.91, 6.62, 23.0], [4.37, 0.48, 23.63], [0.99, 1.84, 23.96], [5.93, 4.36, 24.57], [1.62, 3.83, 24.81], [1.34, 6.27, 24.82], [3.95, 0.95, 25.12], [5.69, 6.47, 25.09], [3.35, 2.47, 25.17], [3.72, 7.51, 25.04], [6.16, 8.53, 25.73], [3.37, 5.05, 25.8], [0.83, 0.83, 25.89], [2.65, 6.52, 25.77], [5.24, 1.13, 26.12], [5.02, 3.45, 26.24], [0.66, 2.96, 26.51], [2.21, 7.04, 27.2], [6.28, 9.32, 6.64], [3.61, 14.19, 7.2], [1.56, 13.63, 7.6], [1.51, 15.83, 7.62], [5.98, 10.43, 7.74], [3.59, 16.31, 7.82], [0.41, 11.74, 7.56], [5.7, 17.05, 8.09], [0.03, 9.71, 9.13], [6.36, 14.44, 8.65], [2.2, 10.45, 8.65], [0.26, 16.02, 8.64], [4.46, 10.93, 8.16], [4.61, 13.19, 8.76], [2.48, 12.62, 9.17], [4.0, 15.17, 9.77], [0.83, 16.51, 10.08], [2.67, 10.32, 10.66], [4.96, 9.74, 10.85], [4.69, 12.3, 10.99], [3.84, 15.55, 11.33], [2.49, 12.49, 11.32], [3.22, 17.02, 11.58], [0.5, 13.38, 11.45], [2.85, 14.5, 12.07], [6.53, 10.86, 11.99], [0.82, 15.47, 12.05], [5.96, 12.37, 12.05], [5.2, 15.62, 12.25], [1.68, 9.47, 12.4], [3.93, 8.91, 12.61], [2.3, 11.46, 13.22], [5.58, 12.81, 13.56], [0.64, 15.36, 14.17], [4.96, 14.8, 14.38], [5.2, 17.37, 14.53], [2.67, 11.9, 14.72], [4.1, 8.8, 14.73], [3.24, 13.42, 14.85], [6.09, 9.73, 14.87], [3.75, 10.88, 15.38], [3.32, 15.91, 15.39], [5.75, 11.81, 15.52], [3.89, 17.42, 15.52], [1.36, 11.95, 15.71], [1.6, 14.52, 15.86], [5.92, 13.97, 16.08], [0.98, 16.51, 16.68], [0.98, 9.15, 17.03], [5.92, 11.69, 17.63], [1.6, 11.14, 17.85], [1.36, 13.71, 18.0], [0.61, 16.95, 18.19], [5.75, 13.85, 18.2], [3.32, 9.75, 18.32], [3.75, 14.78, 18.33], [6.09, 15.93, 18.84], [3.24, 12.24, 18.86], [4.1, 16.86, 18.98], [2.67, 13.76, 18.99], [1.92, 17.0, 19.18], [4.96, 10.85, 19.33], [0.64, 10.3, 19.54], [5.58, 12.84, 20.15], [2.3, 14.2, 20.49], [3.93, 16.74, 21.1], [1.68, 16.19, 21.32], [5.2, 10.04, 21.46], [5.94, 13.27, 21.67], [0.83, 10.19, 21.65], [6.52, 14.78, 21.8], [2.81, 11.15, 21.78], [0.48, 12.26, 22.31], [0.07, 17.28, 22.35], [2.45, 13.22, 22.47], [3.87, 10.11, 22.42], [4.63, 13.3, 22.67], [4.88, 15.91, 22.8], [2.64, 15.37, 23.06], [0.97, 9.17, 23.56], [4.21, 10.53, 23.95], [2.57, 13.11, 24.62], [4.78, 12.51, 24.88], [4.69, 15.0, 24.87], [0.62, 9.62, 25.06], [2.53, 15.25, 25.21], [6.5, 11.1, 25.18], [0.51, 16.07, 25.39], [2.83, 17.35, 25.66], [6.32, 13.57, 26.16], [4.1, 9.52, 25.84], [5.89, 15.15, 26.0], [1.94, 9.76, 26.0], [1.6, 12.13, 26.23], [3.78, 11.57, 26.57], [5.28, 15.74, 27.35], [6.22, 10.39, 47.02], [6.17, 12.72, 46.49], [0.65, 9.85, 46.57], [3.84, 12.21, 46.1], [6.41, 12.55, 44.11], [4.09, 12.03, 43.62], [0.81, 12.03, 43.56], [6.15, 8.6, 43.02], [4.43, 11.73, 41.21], [2.12, 11.28, 40.61], [5.4, 11.27, 40.61], [6.36, 10.82, 40.01], [2.32, 10.96, 38.2], [0.01, 10.5, 37.6], [5.48, 13.4, 37.6], [4.25, 10.04, 37.0], [0.21, 10.18, 35.19], [0.09, 12.63, 34.59], [1.18, 9.72, 34.59], [4.33, 12.17, 33.99], [0.57, 12.38, 32.22], [4.81, 11.89, 31.69], [1.54, 11.9, 31.63], [0.09, 8.42, 30.84], [5.36, 11.75, 29.37], [3.2, 11.02, 28.79], [6.41, 11.42, 28.83], [0.87, 11.07, 28.26], [4.03, 7.49, 47.02], [3.99, 9.81, 46.49], [5.02, 6.95, 46.57], [1.65, 9.31, 46.1], [4.22, 9.64, 44.11], [1.9, 9.12, 43.62], [5.19, 9.12, 43.56], [3.97, 5.7, 43.02], [2.25, 8.83, 41.21], [6.49, 8.37, 40.61], [3.21, 8.37, 40.61], [4.18, 7.91, 40.01], [0.14, 8.05, 38.2], [4.38, 7.59, 37.6], [3.29, 10.5, 37.6], [2.07, 7.13, 37.0], [4.59, 7.27, 35.19], [4.46, 9.72, 34.59], [5.55, 6.81, 34.59], [2.14, 9.26, 33.99], [4.83, 9.46, 32.14], [2.38, 8.99, 31.67], [5.74, 8.94, 31.48], [4.4, 5.54, 30.94], [2.84, 8.48, 29.45], [0.65, 8.48, 28.11], [3.84, 8.63, 28.75], [4.76, 8.9, 28.0], [6.22, 1.68, 47.02], [6.17, 4.0, 46.49], [0.65, 1.14, 46.57], [3.84, 3.5, 46.1], [6.41, 3.83, 44.11], [4.09, 3.31, 43.62], [0.81, 3.31, 43.56], [6.15, 17.32, 43.02], [4.43, 3.02, 41.21], [2.12, 2.56, 40.61], [5.4, 2.56, 40.61], [6.36, 2.1, 40.01], [2.32, 2.24, 38.2], [0.01, 1.78, 37.6], [5.48, 4.69, 37.6], [4.25, 1.32, 37.0], [0.21, 1.46, 35.19], [0.09, 3.91, 34.59], [1.18, 1.0, 34.59], [4.33, 3.45, 33.99], [0.36, 3.71, 32.2], [4.61, 3.15, 31.62], [1.32, 3.16, 31.66], [0.08, 17.13, 31.1], [3.64, 3.44, 28.24], [1.31, 2.87, 28.72], [4.58, 2.9, 28.84], [5.54, 2.39, 29.4], [1.84, 4.58, 47.02], [1.8, 6.91, 46.49], [2.83, 4.04, 46.57], [6.03, 6.4, 46.1], [2.03, 6.73, 44.11], [6.28, 6.22, 43.62], [3.0, 6.22, 43.56], [1.78, 2.79, 43.02], [0.06, 5.92, 41.21], [4.31, 5.47, 40.61], [1.02, 5.46, 40.61], [1.99, 5.01, 40.01], [4.51, 5.15, 38.2], [2.2, 4.69, 37.6], [1.1, 7.59, 37.6], [6.44, 4.23, 37.0], [2.4, 4.37, 35.19], [2.27, 6.82, 34.59], [3.37, 3.91, 34.59], [6.52, 6.36, 33.99], [2.54, 6.57, 32.18], [0.21, 6.06, 31.5], [3.48, 6.05, 31.58], [2.25, 2.62, 31.07], [5.74, 5.64, 27.39], [3.38, 5.82, 28.67], [0.03, 5.48, 28.27], [0.87, 5.33, 29.15], [4.03, 16.21, 47.02], [3.99, 1.1, 46.49], [5.02, 15.66, 46.57], [1.65, 0.59, 46.1], [4.22, 0.92, 44.11], [1.9, 0.41, 43.62], [5.19, 0.41, 43.56], [3.97, 14.42, 43.02], [2.25, 0.11, 41.21], [6.49, 17.09, 40.61], [3.21, 17.09, 40.61], [4.18, 16.63, 40.01], [0.14, 16.77, 38.2], [4.38, 16.31, 37.6], [3.29, 1.78, 37.6], [2.07, 15.85, 37.0], [4.59, 15.99, 35.19], [4.46, 1.01, 34.59], [5.55, 15.53, 34.59], [2.14, 0.54, 33.99], [4.76, 0.79, 32.23], [2.45, 0.23, 31.58], [5.72, 0.24, 31.69], [4.56, 14.28, 30.99], [1.24, 0.52, 28.09], [5.57, -0.02, 28.82], [2.26, 0.11, 28.68], [3.23, 17.21, 29.32], [1.84, 13.3, 47.02], [1.8, 15.62, 46.49], [2.83, 12.76, 46.57], [6.03, 15.12, 46.1], [2.03, 15.45, 44.11], [6.28, 14.94, 43.62], [3.0, 14.93, 43.56], [1.78, 11.51, 43.02], [0.06, 14.64, 41.21], [4.31, 14.18, 40.61], [1.02, 14.18, 40.61], [1.99, 13.72, 40.01], [4.51, 13.86, 38.2], [2.2, 13.41, 37.6], [1.1, 16.31, 37.6], [6.44, 12.94, 37.0], [2.4, 13.08, 35.19], [2.27, 15.53, 34.59], [3.37, 12.63, 34.59], [6.52, 15.07, 33.99], [2.67, 15.28, 32.19], [0.36, 14.77, 31.54], [3.61, 14.78, 31.59], [2.51, 11.41, 31.06], [0.72, 14.46, 29.2], [4.85, 13.99, 28.59], [1.56, 14.28, 28.35], [2.41, 14.03, 27.46]], "largest_force_eV_per_A": 0.034}, "notes_on_the_results": {"warnings": ["The joined cell has rearranged, moving an atom of N in CaCN₂ by 2.2 Å, and another search could end elsewhere."]}, "run_times": ["structure search with the learned potential PET-MAD and D3 (360 atoms): 2,771 s on 16 vCPUs (AMD EPYC).", "r²SCAN+rVV10 potentials and edges of a bulk crystal in our DFT code (32 atoms): 26 s on 16 vCPUs (AMD EPYC).", "HSE06 band edges of a bulk crystal in our DFT code (32 atoms): 62 s on 60 vCPUs (AMD EPYC).", "r²SCAN+rVV10 potentials and edges of a bulk crystal in our DFT code (4 atoms): 5 s on 16 vCPUs (AMD EPYC).", "HSE06 band edges of a bulk crystal in our DFT code (4 atoms): 8 s on 16 vCPUs (Intel Xeon).", "r²SCAN+rVV10 relaxation of a slab in our DFT code, 2 runs (360 atoms): 5,646 to 6,715 s each on 60 vCPUs (Intel Xeon).", "r²SCAN+rVV10 single point of a slab in our DFT code (360 atoms): 1,686 s on 60 vCPUs (Intel Xeon).", "r²SCAN+rVV10 relaxation of a slab in our DFT code (192 atoms): 3,216 s on 16 vCPUs (Intel Xeon).", "r²SCAN+rVV10 single point of a slab in our DFT code (192 atoms): 914 s on 16 vCPUs (AMD EPYC).", "r²SCAN+rVV10 relaxation of a slab in our DFT code (168 atoms): 232 s on 16 vCPUs (Intel Xeon).", "r²SCAN+rVV10 single point of a slab in our DFT code (168 atoms): 158 s on 16 vCPUs (Intel Xeon)."]}